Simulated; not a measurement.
{"formula": "ZrTaB2", "space_group": "Amm2", "property": "orbital make-up of the electronic states", "method": {"name": "r²SCAN, with Löwdin's projections of the states", "program": "our DFT code", "known_error": "In our tests on 61 crystals, our DFT code and VASP agreed within 0.05 eV on a centre and 1 point on a share nine times in ten, but another choice of orbitals often changes a share by 10 to 60% of itself, and typically moves a centre by 0.1 eV, or by 0.3 for an early metal's d and 0.7 for a metal's p."}, "notes": ["Our DFT code projects the states on free atoms' orbitals, made orthogonal by Löwdin's method, and our own script averages over energy, so counts and shares are approximate.", "A shell's centre is the mean energy of the middle 80% of its filled states, over all its element's atoms, and its marks are the means around their 10% and 90% points. Its count includes its share of the bonds, so a formally empty shell has one too.", "Energies are from the Fermi level, and states are counted down to −17 eV. A shell may have gaps between its marks, so its centre is a mean and needn't be a level. Weight in a distant band can pull a mark far out, and the centre too.", "Densities of states are of both spins, and are converged to about 5%, except beside narrow peaks and in dips. Those at the Fermi level are averaged over about 0.1 eV, so beside a steep edge they take in its tail.", "The rest of the states lies in shells that aren't named, such as most elements' outer s, or in no orbital, as between the atoms. Most metals' empty p shells aren't projected on, so their neighbours' counts and shares take in part of that weight.", "These states are calculated without spin–orbit coupling, which would split Ta 5d."], "values": {"filled_shells": {"Zr 4d": {"electrons_per_atom": 3.0, "centre_eV": -2.35, "lower_mark_eV": -6.5, "upper_mark_eV": -0.5}, "Ta 5d": {"electrons_per_atom": 3.8, "centre_eV": -2.41, "lower_mark_eV": -6.5, "upper_mark_eV": -0.5}, "B 2p": {"electrons_per_atom": 2.5, "centre_eV": -3.72, "lower_mark_eV": -7.8, "upper_mark_eV": -1.4}}, "states_at_the_fermi_level_per_eV_per_atom": 0.31, "mean_states_per_eV_per_atom_in_ranges_from_the_fermi_level": {"−1.5 to 0 eV": 0.53, "−0.3 to 0 eV": 0.37, "0 to 0.3 eV": 0.26, "0 to 1.5 eV": 0.23}, "shares_at_the_fermi_level_percent": {"Ta 5d": 43, "Zr 4d": 40, "B 2p": 12, "the rest": 5}, "states_at_the_fermi_level_per_eV_per_atom_of_its_element": {"Zr 4d": 0.51, "Ta 5d": 0.54, "B 2p": 0.072}}, "structure": {"cell": {"a": 3.173, "b": 3.399, "c": 9.15}, "sites": [["Zr", "2a", 0, 0, 0], ["Ta", "2b", 0.5, 0, 0.2867], ["B", "2a", 0, 0, 0.7073], ["B", "2b", 0.5, 0, 0.6009]], "relaxed_in": "r²SCAN", "starting_structure": "a guess, made by putting other elements into a known structure and scaling its cell"}, "ground_state": {"method": "r²SCAN", "program": "our DFT code", "energy_above_hull_meV_per_atom": 52, "magnetic_order": "none"}, "notes_on_the_results": {"notes": ["Within 1.5 eV of the Fermi level the density of states, per eV and atom and averaged over about 0.1 eV, is highest (0.76) at −0.75 eV. It stays above half of that from −1.23 to −0.23 eV. Within 1.5 eV of the Fermi level it is lowest (0.16) at +0.95 eV."]}, "run_times": {"this_property": ["Our DFT code, r²SCAN single point with density of states (4 atoms, 11×11×11 k-mesh, 21×21×21 k-mesh for the density of states): 17 s on 16 vCPUs (AMD EPYC)."]}}